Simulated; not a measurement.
{"formula": "CaRh2Ge", "space_group": "P6_3/mmc", "property": "plasma frequency and Fermi velocity", "method": {"name": "r²SCAN", "program": "The DFT code and BoltzTraP2 26.3.1", "known_error": "In our tests on 28 metals, its plasma frequencies missed the measured ones by 13% in the median and were mostly too high, most of all in the magnets Fe and FeSn, at 1.7 and 2.6 times the measured."}, "notes": ["BoltzTraP2 interpolated the bands from 1872 irreducible k-points. The sums over the Fermi surface are at 300 K, without spin–orbit coupling. The plasma frequency is Drude's, unscreened. All electrons are taken to have one mean free path λ, which isn't calculated. Correlations that make electrons heavier are left out."], "structure": {"cell": {"a": 5.596, "c": 15.342}, "sites": [["Ca", "2c", "1/3", "2/3", 0.25], ["Ca", "4f", "1/3", "2/3", 0.0415], ["Rh", "12k", 0.1669, 0.3338, 0.6295], ["Ge", "2a", 0, 0, 0], ["Ge", "2b", 0, 0, 0.25], ["Ge", "2d", "1/3", "2/3", 0.75]], "relaxed_in": "r²SCAN", "starting_structure": "a guess, made by putting other elements into another crystal's structure, and relaxing or resizing it with learned potentials"}, "values": {"plasma_frequency_eV": 3.36, "rms_fermi_velocity_1e5_m_per_s": 3.82, "resistivity_times_mean_free_path_1e-16_ohm_m2": 18.4, "lowest_plasma_frequency_eV": 2.26, "highest_plasma_frequency_eV": 4.87, "resistivity_times_mean_free_path_along_best_axis_1e-16_ohm_m2": 10.0, "resistivity_times_mean_free_path_along_worst_axis_1e-16_ohm_m2": 31.8}, "ground_state": {"method": "r²SCAN", "program": "dft", "energy_above_hull_meV_per_atom": 5, "magnetic_order": "none"}, "notes_on_the_results": {"notes": ["The plasma frequency is 2.26 eV in the ab plane and 4.87 along c, with a root mean square of 3.36. On their own k-mesh, these sums have 0.51 states per eV and atom at the Fermi level.", "The resistivity times λ is 31.8 × 10⁻¹⁶ Ω m² in the ab plane and 10.0 along c, with a harmonic mean of 18.4."]}, "run_times": {"this_property": ["r²SCAN single point with band energies, 14 runs (24 atoms, 147 k-points): from 20 s (bands at 24 k-points) to 2.7 min (bands at 624 k-points) on 16 vCPUs (Intel Xeon), summing to 22 min.", "BoltzTraP2, band interpolation and Boltzmann transport, 6 runs (24 atoms): from 3 s (9 bands, 24 irreducible k-points) to 36 s (10 bands, 1,872 irreducible k-points) on 4 vCPUs (AMD EPYC), summing to 58 s.", "Together these used 6.0 vCPU-hours."]}}